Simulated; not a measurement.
{"series": "The size of C on a site of N in crystals with a gap, at the charge 0", "what_changes": "the host", "about": "These values are gathered from the members' own records, and the series may have further members that aren't given here. A pair of members is compared in the methods that have both. The methods disagree on it if two put it in opposite orders, each by more than any stated margin, and it's otherwise too close to tell if one is within that margin. Signs are counted likewise. A percentage is null where the mean size is within the margin. Agreement between methods doesn't show that they're right.", "quantities": [{"quantity": "the relaxation volume, in Å³", "methods_and_checks": ["Plane-wave PAW DFT, from supercells' stresses, with each method on its own lattice. Against measurements, and as a share of their mean size, HSE06 missed the volumes of 12 dopants in Si, Ge, GaAs and diamond by 20% on average, the pressure shifts of 16 levels in Si, Ge, GaAs and InP by 19%, and the traceless dipoles of 6 defects in Si and diamond by 26%, with every clear sign right. Most of those levels' shifts are largely the band's own. No other host was checked, and so no oxide or nitride."], "members": [{"member": "orthorhombic Si2N2O", "HSE06": 5.4, "DD-r²SCAN": 5.0, "r²SCAN": 5.2, "HSEsol": 4.8}, {"member": "wurtzite AlN", "HSE06": 3.8, "DD-r²SCAN": 3.9, "r²SCAN": 3.8}, {"member": "zinc-blende BN", "HSE06": 2.2, "DD-r²SCAN": 2.3, "r²SCAN": 2.1}, {"member": "β-Si3N4", "HSE06": 4.1, "DD-r²SCAN": 4.1, "r²SCAN": 4.1}], "agreement": {"margin": 0.7, "all methods": {"on_each_member's_sign": {"agree": 4, "disagree": 0}, "on_each_pair's_order": {"agree": 5, "disagree": 0, "too_close_to_tell": 1}}, "DD-r²SCAN against HSE06": {"on_each_member's_sign": {"agree": 4, "disagree": 0}, "on_each_pair's_order": {"agree": 5, "disagree": 0, "too_close_to_tell": 1}, "mean_difference": -0.05, "mean_absolute_difference_as_percent_of_the_mean_size": 3.9, "mean_absolute_difference_in_changes_between_members_as_percent_of_their_mean_size": 16.2}, "r²SCAN against HSE06": {"on_each_member's_sign": {"agree": 4, "disagree": 0}, "on_each_pair's_order": {"agree": 5, "disagree": 0, "too_close_to_tell": 1}, "mean_difference": -0.075, "mean_absolute_difference_as_percent_of_the_mean_size": 1.9, "mean_absolute_difference_in_changes_between_members_as_percent_of_their_mean_size": 7.1}}}]}